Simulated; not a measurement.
{"title": "Br dissolved in ordered TiAlN₂, between its sites and at its vacancies", "series": ["Br in conducting nitrides, at vacancies", "Br in conducting nitrides, between the sites", "Light impurities in ordered TiAlN₂, at Al vacancies", "Light impurities in ordered TiAlN₂, at N vacancies", "Light impurities in ordered TiAlN₂, at Ti vacancies", "Light impurities in ordered TiAlN₂, between the sites"], "method": "Plane-wave PAW DFT in VASP 6.6.1, in a neutral periodic cell of the ideal crystal, of fixed size, with no spin–orbit coupling. The supercells have no spin, though PBEsol tested the guest's main structures for a moment. The learned potentials PET-OMat-S 1.0 and PET-MAD-S 1.6 proposed structures and shaped the optimiser's steps, and give none of the values. r²SCAN relaxed them with quicker settings: a coarse 2×2×2 k-mesh, a smearing of 0.2 eV, a cutoff of 400 eV, and softer PAW datasets, some with fewer semicore shells. Those also gave the guest's force constants, by central differences with the host held still. Its final energies are single points at 500 eV, with the recommended or harder datasets, on a 5×5×5 mesh in the coarse mesh's density (Harris's energy), extrapolated from a smearing of 0.1 eV to none. For those each structure was given any symmetry that it had within 0.1 Å, and stretched to those datasets' lattice, which was relaxed at 800 eV. r²SCAN+rVV10, PBEsol and RPBE gave single points at those structures on the coarse mesh, stretched to each one's own lattice (for r²SCAN+rVV10 only to first order, by the pressure), and take r²SCAN's correction for the mesh and its force constants. Each relaxed its own gases and elements.", "search": "Each potential relaxed the guest from starts all over the crystal and within 2.8 Å of each vacancy, and shook the lowest forms. Forms with a neighbour of another element in the vacancy, and the guest at that neighbour's site, were also sought. r²SCAN screened the unlike low ones by single points, and relaxed the likeliest. A lower form can be missed, and the guest meets no other defect or guest. Twenty random cases were searched again, harder and from another seed but with the same potentials. They gave no lower interstitial, and one trap that was 0.04 eV lower. ", "definitions": "A solution energy is that of putting one guest atom in the crystal, in the lowest form found, and is positive where that costs energy. It's static unless it has the zero-point energies, of the guest and the gas alone. At a vacancy the guest may take the empty site or lie beside it, and the removed atom joins its own pure element (face-centred cubic Al; N₂ gas; hexagonal close-packed Ti), so those energies are lower in a crystal that is poor in that element, and the sites are not for one equilibrium. A binding energy is that gained when an interstitial guest meets a vacancy that is already there. A solubility is the guests per host atom in equilibrium with 1 bar of each named gas, for an ideal gas and guests that don't meet. Above about −2 it only says how far the guest's activity must fall for the solution to be dilute, and any compound that the guest forms with the host would cap it. Values at a temperature count the guest's own harmonic vibrations and its equivalent places, but not the host's vibrations, expansion, melting or changes of phase, which can be worth a decade or two. A relaxation volume is the defect's swelling of the crystal at a fixed shape: the rise in the cell's pressure times its volume, over the bulk modulus for an even scaling of the perfect crystal. A free crystal's can differ much where the crystal is anisotropic or its atoms shift under pressure, and a small one even in sign. The strain energy is roughly what the even swelling would release, and hasn't been taken off.", "known_errors": "We found no sound measurement for this sort of guest and host, so these values are unchecked. In tests, a still finer mesh moved solution and binding energies by up to 0.07 eV (6%) in eight cases, harder datasets at 600 eV by up to 0.04 eV (1%) in six, and a self-consistent density moved five solution energies by up to 0.03 eV (1%). Seventeen metals' vacancies were within 3% of a second program's. The fine mesh's own correction can be 0.6 eV (20 to 60%), so the other methods, which borrow it, aren't wholly independent. The cell's size wasn't tested. Relaxation volumes come from the coarse mesh, and were up to 12% off for five interstitials, and probably about 20% for copper's vacancy, though one doubtful test gave 50%.", "doubts": ["Some of these results are doubtful; see the notes after them."], "host": {"name": "ordered TiAlN₂", "structure": "rock salt with its two metals in the γ-LiFeO₂ order, as a model of the random alloy", "space_group": "I4_1/amd (141)", "r²SCAN lattice constants, Å": [4.155, 4.155, 8.318], "r²SCAN bulk modulus, under a uniform stretch with no relaxation, GPa": 278, "supercell": "128 sites, about 12 Å or more from their images", "formation energy, eV per atom": {"r²SCAN": -1.56, "r²SCAN+rVV10": -1.63, "PBEsol": -1.52, "RPBE": -1.14}, "r²SCAN mean Bader charges, e": {"Ti": 1.82, "Al": 2.46, "N": -2.14}}, "forms": {"as an interstitial": {"solution energy, eV": {"from Br₂ gas": {"static": {"r²SCAN": 10.01, "r²SCAN+rVV10": 9.89, "PBEsol": 9.33, "RPBE": 9.52}, "with zero-point energies": {"r²SCAN": 10.05, "r²SCAN+rVV10": 9.93, "PBEsol": 9.36, "RPBE": 9.56}}, "from HBr, leaving H₂": {"static": {"r²SCAN": 10.55, "r²SCAN+rVV10": 10.42, "PBEsol": 9.86, "RPBE": 10.0}, "with zero-point energies": {"r²SCAN": 10.57, "r²SCAN+rVV10": 10.44, "PBEsol": 9.88, "RPBE": 10.02}}}, "agreement": "r²SCAN, r²SCAN+rVV10, PBEsol and RPBE put the static solution energy from Br₂ gas from 9.33 to 10.01 eV, a spread of 7% of r²SCAN's value.", "log₁₀ of the solubility in this form": {"under Br₂": {"100 °C": {"r²SCAN": -140.8, "r²SCAN+rVV10": -139.2, "PBEsol": -131.5, "RPBE": -134.2}, "400 °C": {"r²SCAN": -80.3, "r²SCAN+rVV10": -79.4, "PBEsol": -75.1, "RPBE": -76.6}, "800 °C": {"r²SCAN": -52.1, "r²SCAN+rVV10": -51.6, "PBEsol": -48.9, "RPBE": -49.8}}, "under HBr and H₂": {"100 °C": {"r²SCAN": -148.5, "r²SCAN+rVV10": -146.8, "PBEsol": -139.0, "RPBE": -141.1}, "400 °C": {"r²SCAN": -84.7, "r²SCAN+rVV10": -83.8, "PBEsol": -79.4, "RPBE": -80.6}, "800 °C": {"r²SCAN": -55.1, "r²SCAN+rVV10": -54.5, "PBEsol": -51.7, "RPBE": -52.5}}}, "r²SCAN's lowest form": {"form": "The guest is on a site of N, 0.09 Å from its centre. Site with no atom of its own within 0.7 Å: N (2.9 Å from the guest). An atom of N (2.9 Å from the guest) lies off the sites, or shares one. An atom of N (2.9 Å from the guest) lies off the sites, or shares one.", "guest's nearest atoms' distances, Å": {"Al": [2.31, 2.37, 2.37], "Ti": [2.36, 2.39, 2.45], "N": [2.82, 2.82, 2.9, 2.93, 2.93, 2.94, 2.99, 2.99]}, "guest's Bader charge, e": -0.96, "guest's Bader volume, Å³": 17.5, "quanta of the guest's vibrations, meV": [29, 32, 37], "relaxation volume, Å³": 26.9, "strain energy of the fixed cell, eV": 0.54, "atoms around the guest (x y z from it, Å)": "Al 0.00 0.32 2.28; Ti 0.00 -2.32 -0.41; Al 2.37 0.07 -0.17; Al -2.37 0.07 -0.17; Ti 0.00 2.38 -0.22; Ti 0.00 0.07 -2.45; N 2.14 0.11 1.82; N -2.14 0.11 1.82; N 0.00 -1.50 2.48; N 2.10 -2.03 -0.29; N -2.10 -2.03 -0.29; N 0.00 -2.50 1.55; N -2.09 0.07 -2.13; N 2.09 0.07 -2.13; N 0.00 2.20 2.04; N -2.08 2.16 -0.26; N 2.08 2.16 -0.26; N 0.00 -2.00 -2.45; N 0.00 2.14 -2.36; Ti -2.00 -2.00 1.96; Ti 2.00 -2.00 1.96"}, "other low forms": [{"static energy over that form, eV": {"r²SCAN": 0.07, "r²SCAN+rVV10": 0.06, "PBEsol": 0.03, "RPBE": 0.05}, "in r²SCAN": {"form": "The guest is on a site of N, 0.1 Å from its centre. Site with no atom of its own within 0.7 Å: N (2.7 Å from the guest). An atom of N (2.8 Å from the guest) lies off the sites, or shares one. An atom of N (2.8 Å from the guest) lies off the sites, or shares one.", "guest's nearest atoms' distances, Å": {"Al": [2.33, 2.4, 2.43], "Ti": [2.34, 2.34, 2.45], "N": [2.75, 2.83, 2.89, 2.94, 2.94, 2.97, 2.98, 2.98, 3.02, 3.02, 3.02]}, "guest's Bader charge, e": -0.94, "guest's Bader volume, Å³": 17.5, "quanta of the guest's vibrations, meV": [28, 32, 39], "relaxation volume, Å³": 26.8, "strain energy of the fixed cell, eV": 0.54, "atoms around the guest (x y z from it, Å)": "Al 0.00 0.35 -2.30; Ti -2.34 0.08 0.16; Ti 2.34 0.08 0.16; Al 0.00 -2.37 0.38; Al 0.00 2.43 0.14; Ti 0.00 0.11 2.44; N 0.00 -1.46 -2.34; N 0.00 -2.45 -1.42; N 0.00 2.22 -1.85; N -2.13 -2.01 0.27; N 2.13 -2.01 0.27; N 0.00 -2.00 2.20; N 2.13 0.14 -2.08; N -2.13 0.14 -2.08; N 2.08 2.17 0.23; N -2.08 2.17 0.23; N 0.00 2.17 2.10; N -2.07 0.09 2.33; N 2.07 0.09 2.33; Ti -2.00 -1.98 -1.92; Ti 2.00 -1.98 -1.92"}}]}, "at the Al vacancy": {"lone vacancy's formation energy, eV": {"r²SCAN": 0.95, "r²SCAN+rVV10": 1.09, "PBEsol": 1.53, "RPBE": 0.77}, "solution energy, with the making of the vacancy, eV": {"from Br₂ gas": {"static": {"r²SCAN": 8.83, "r²SCAN+rVV10": 8.7, "PBEsol": 8.43, "RPBE": 8.37}, "with zero-point energies": {"r²SCAN": 8.87, "r²SCAN+rVV10": 8.74, "PBEsol": 8.47, "RPBE": 8.41}}, "from HBr, leaving H₂": {"static": {"r²SCAN": 9.37, "r²SCAN+rVV10": 9.23, "PBEsol": 8.96, "RPBE": 8.85}, "with zero-point energies": {"r²SCAN": 9.39, "r²SCAN+rVV10": 9.25, "PBEsol": 8.98, "RPBE": 8.87}}}, "binding energy, eV": {"static": {"r²SCAN": 2.13, "r²SCAN+rVV10": 2.28, "PBEsol": 2.42, "RPBE": 1.92}, "with zero-point energies": {"r²SCAN": 2.13, "r²SCAN+rVV10": 2.28, "PBEsol": 2.42, "RPBE": 1.92}}, "agreement": "r²SCAN, r²SCAN+rVV10, PBEsol and RPBE put the static binding energy from 1.92 to 2.42 eV, a spread of 23% of r²SCAN's value.", "log₁₀ of the vacancies per host atom that would trap half of the guests": {"100 °C": {"r²SCAN": -28.7, "r²SCAN+rVV10": -30.8, "PBEsol": -32.6, "RPBE": -25.9}, "400 °C": {"r²SCAN": -15.8, "r²SCAN+rVV10": -17.0, "PBEsol": -17.9, "RPBE": -14.3}, "800 °C": {"r²SCAN": -9.8, "r²SCAN+rVV10": -10.6, "PBEsol": -11.2, "RPBE": -8.9}}, "the lone vacancy, in r²SCAN": "Its lowest form found isn't the plain one. Site with no atom of its own within 0.7 Å: Ti (2.9 Å from the emptied site). An atom of Ti (0.0 Å from the emptied site) stands on a site of Al.", "in r²SCAN": {"form": "The guest is on a site of Ti, 0.51 Å from its centre. An atom of Ti (2.5 Å from the guest) stands on a site of Al.", "guest's nearest atoms' distances, Å": {"N": [2.23, 2.34, 2.39, 2.39, 2.39, 2.8], "Ti": [2.45, 2.45, 2.49], "Al": [2.71]}, "guest's Bader charge, e": -0.26, "guest's Bader volume, Å³": 15.0, "quanta of the guest's vibrations, meV": [30, 30, 36], "relaxation volume, Å³": 15.9, "strain energy of the fixed cell, eV": 0.19, "atoms around the guest (x y z from it, Å)": "N -0.21 0.00 -2.22; N 2.25 0.00 0.63; N -2.33 0.00 0.52; N -0.06 -2.29 0.67; N -0.06 2.29 0.67; Ti -0.05 -1.91 -1.53; Ti -0.05 1.91 -1.53; Ti 1.91 0.00 -1.59; Al -2.16 0.00 -1.63; N -0.06 0.00 2.80; Al 2.00 2.09 0.55; Al 2.00 -2.09 0.55; Al -2.13 -2.05 0.52; Al -2.13 2.05 0.52; N 2.00 -2.15 -1.45; N 2.00 2.15 -1.45; Al -0.07 2.03 2.58; Al -0.07 -2.03 2.58; Ti 2.00 0.00 2.63; N -2.15 2.04 -1.47; N -2.15 -2.04 -1.47; Ti -2.13 0.00 2.59"}}, "at the N vacancy": {"lone vacancy's formation energy, eV": {"r²SCAN": 4.16, "r²SCAN+rVV10": 4.33, "PBEsol": 3.82, "RPBE": 3.12}, "solution energy, with the making of the vacancy, eV": {"from Br₂ gas": {"static": {"r²SCAN": 7.95, "r²SCAN+rVV10": 7.91, "PBEsol": 7.27, "RPBE": 7.14}, "with zero-point energies": {"r²SCAN": 7.99, "r²SCAN+rVV10": 7.95, "PBEsol": 7.31, "RPBE": 7.18}}, "from HBr, leaving H₂": {"static": {"r²SCAN": 8.49, "r²SCAN+rVV10": 8.45, "PBEsol": 7.8, "RPBE": 7.62}, "with zero-point energies": {"r²SCAN": 8.51, "r²SCAN+rVV10": 8.47, "PBEsol": 7.82, "RPBE": 7.64}}}, "binding energy, eV": {"static": {"r²SCAN": 6.22, "r²SCAN+rVV10": 6.3, "PBEsol": 5.87, "RPBE": 5.5}, "with zero-point energies": {"r²SCAN": 6.22, "r²SCAN+rVV10": 6.3, "PBEsol": 5.87, "RPBE": 5.5}}, "agreement": "r²SCAN, r²SCAN+rVV10, PBEsol and RPBE put the static binding energy from 5.50 to 6.30 eV, a spread of 13% of r²SCAN's value.", "log₁₀ of the vacancies per host atom that would trap half of the guests": {"100 °C": {"r²SCAN": -84.0, "r²SCAN+rVV10": -85.1, "PBEsol": -79.1, "RPBE": -74.2}, "400 °C": {"r²SCAN": -46.4, "r²SCAN+rVV10": -47.0, "PBEsol": -43.7, "RPBE": -41.0}, "800 °C": {"r²SCAN": -29.0, "r²SCAN+rVV10": -29.4, "PBEsol": -27.3, "RPBE": -25.6}}, "in r²SCAN": {"form": "The guest is on a site of N, 0.02 Å from its centre.", "guest's nearest atoms' distances, Å": {"Al": [2.28, 2.37, 2.37], "Ti": [2.35, 2.35, 2.42], "N": [2.82, 2.82, 2.94, 2.94, 2.95, 2.95, 2.96, 2.96, 2.96, 2.96]}, "guest's Bader charge, e": -0.96, "guest's Bader volume, Å³": 17.3, "quanta of the guest's vibrations, meV": [28, 33, 38], "relaxation volume, Å³": 17.0, "strain energy of the fixed cell, eV": 0.22, "atoms around the guest (x y z from it, Å)": "Al 0.00 0.00 2.28; Ti -2.34 0.00 -0.13; Ti 2.34 0.00 -0.13; Al 0.00 2.37 -0.10; Al 0.00 -2.37 -0.10; Ti 0.00 0.00 -2.42; N 0.00 2.10 1.89; N 0.00 -2.10 1.89; N 0.00 -2.09 -2.06; N 0.00 2.09 -2.06; N -2.06 0.00 2.11; N 2.06 0.00 2.11; N 2.09 2.09 -0.19; N -2.09 -2.09 -0.19; N 2.09 -2.09 -0.19; N -2.09 2.09 -0.19; N 2.08 0.00 -2.29; N -2.08 0.00 -2.29"}}, "at the Ti vacancy": {"lone vacancy's formation energy, eV": {"r²SCAN": 2.19, "r²SCAN+rVV10": 2.36, "PBEsol": 2.95, "RPBE": 2.07}, "solution energy, with the making of the vacancy, eV": {"from Br₂ gas": {"static": {"r²SCAN": 10.02, "r²SCAN+rVV10": 9.91, "PBEsol": 9.85, "RPBE": 9.65}, "with zero-point energies": {"r²SCAN": 10.05, "r²SCAN+rVV10": 9.94, "PBEsol": 9.88, "RPBE": 9.69}}, "from HBr, leaving H₂": {"static": {"r²SCAN": 10.56, "r²SCAN+rVV10": 10.44, "PBEsol": 10.38, "RPBE": 10.13}, "with zero-point energies": {"r²SCAN": 10.58, "r²SCAN+rVV10": 10.46, "PBEsol": 10.4, "RPBE": 10.15}}}, "binding energy, eV": {"static": {"r²SCAN": 2.18, "r²SCAN+rVV10": 2.34, "PBEsol": 2.43, "RPBE": 1.94}, "with zero-point energies": {"r²SCAN": 2.18, "r²SCAN+rVV10": 2.34, "PBEsol": 2.43, "RPBE": 1.94}}, "agreement": "r²SCAN, r²SCAN+rVV10, PBEsol and RPBE put the static binding energy from 1.94 to 2.43 eV, a spread of 22% of r²SCAN's value.", "log₁₀ of the vacancies per host atom that would trap half of the guests": {"100 °C": {"r²SCAN": -29.4, "r²SCAN+rVV10": -31.6, "PBEsol": -32.7, "RPBE": -26.2}, "400 °C": {"r²SCAN": -16.2, "r²SCAN+rVV10": -17.4, "PBEsol": -18.0, "RPBE": -14.4}, "800 °C": {"r²SCAN": -10.1, "r²SCAN+rVV10": -10.8, "PBEsol": -11.2, "RPBE": -9.0}}, "the lone vacancy, in r²SCAN": "Its lowest form found isn't the plain one. Site with no atom of its own within 0.7 Å: Al (2.9 Å from the emptied site). An atom of Al (0.1 Å from the emptied site) stands on a site of Ti.", "in r²SCAN": {"form": "The guest is on a site of Al, 0.47 Å from its centre. An atom of Al (3.2 Å from the guest) stands on a site of Ti.", "guest's nearest atoms' distances, Å": {"N": [2.24, 2.39, 2.39, 2.44, 2.44, 2.75], "Ti": [2.43, 2.46, 2.46], "Al": [2.7]}, "guest's Bader charge, e": -0.36, "guest's Bader volume, Å³": 15.2, "quanta of the guest's vibrations, meV": [29, 30, 36], "relaxation volume, Å³": 12.6, "strain energy of the fixed cell, eV": 0.12, "atoms around the guest (x y z from it, Å)": "N -2.23 0.00 0.16; N 0.62 0.00 -2.31; N 0.59 0.00 2.32; Ti -1.53 0.00 -1.89; N 0.55 -2.38 -0.11; N 0.55 2.38 -0.11; Ti -1.51 -1.94 0.02; Ti -1.51 1.94 0.02; Al -1.71 0.00 2.09; N 2.75 0.00 0.05; Ti 0.48 2.03 2.03; Ti 0.48 -2.03 2.03; Al 0.53 -2.06 -2.07; Al 0.53 2.06 -2.07; Al 2.54 0.00 -2.00; Ti 2.53 2.09 0.05; Ti 2.53 -2.09 0.05; Al 2.55 0.00 2.06; N -1.59 2.08 -2.15; N -1.59 -2.08 -2.15; N -1.62 -2.05 2.19; N -1.62 2.05 2.19"}}}, "notes_on_the_results": {"doubts": ["The fixed cell holds 0.54 eV of strain with the lowest interstitial, and in a larger one its energy would probably be lower by half of that or more."]}, "run_times": ["a perfect crystal, relaxed in r²SCAN in VASP, 4 runs (1 to 8 atoms): 50 to 2,509 s each on 32 vCPUs (AMD EPYC).", "a perfect crystal, relaxed in PBEsol in VASP, 3 runs (1 to 8 atoms): 27 to 818 s each on 32 vCPUs (AMD EPYC).", "a perfect crystal, relaxed in RPBE in VASP, 3 runs (1 to 8 atoms): 27 to 925 s each on 32 vCPUs (AMD EPYC).", "a perfect crystal, relaxed in r²SCAN+rVV10 in VASP, 3 runs (1 to 8 atoms): 52 to 1,733 s each on 32 vCPUs (AMD EPYC).", "a reference gas, relaxed in r²SCAN in VASP, with its vibrations, 4 runs (2 atoms): 171 to 351 s each on 16 vCPUs (AMD EPYC).", "a reference gas, relaxed in PBEsol in VASP, with its vibrations, 4 runs (2 atoms): 78 to 195 s each on 16 vCPUs (AMD EPYC).", "a reference gas, relaxed in RPBE in VASP, with its vibrations, 4 runs (2 atoms): 80 to 185 s each on 16 vCPUs (AMD EPYC).", "a reference gas, relaxed in r²SCAN+rVV10 in VASP, with its vibrations, 4 runs (2 atoms): 389 to 1,448 s each on 16 vCPUs (AMD EPYC).", "single points in r²SCAN and r²SCAN+rVV10 in VASP, with Bader charges by critic2, and r²SCAN's levels on the fine mesh, 11 runs (127 to 129 atoms): 3,148 to 8,588 s each on 32 vCPUs (AMD EPYC, Intel Xeon).", "a PBEsol single point in VASP, on the coarse mesh, 11 runs (127 to 129 atoms): 578 to 1,342 s each on 16 vCPUs (AMD EPYC, Intel Xeon).", "a RPBE single point in VASP, on the coarse mesh, 11 runs (127 to 129 atoms): 612 to 1,480 s each on 16 vCPUs (AMD EPYC, Intel Xeon).", "a search for forms and paths with the learned potential PET-OMat-S 1.0, which only proposes structures (129 atoms): 3,218 s on 8 vCPUs (AMD EPYC).", "a search for forms and paths with the learned potential PET-MAD-S 1.6, which only proposes structures (129 atoms): 4,918 s on 8 vCPUs (AMD EPYC).", "the choice of the next runs, with any further paths from the learned potential PET-OMat-S 1.0, 9 runs: 2 to 7 s each on 4 vCPUs (AMD EPYC, Intel Xeon).", "a r²SCAN single point in VASP, to screen a proposed structure, 88 runs (127 to 129 atoms): 510 to 1,281 s each on 16 vCPUs (AMD EPYC, Intel Xeon).", "a r²SCAN relaxation in VASP, with the guest's force constants, 8 runs (128 to 129 atoms): 1,382 to 3,764 s each on 32 vCPUs (AMD EPYC, Intel Xeon).", "a r²SCAN search for a saddle in VASP, with the guest's force constants and a descent to its ends, 4 runs (129 atoms): 3,210 to 4,100 s each on 32 vCPUs (AMD EPYC).", "a r²SCAN search for a saddle in VASP, from an elastic band, with the guest's force constants and a descent to its ends (129 atoms): 10,053 s on 32 vCPUs (Intel Xeon).", "PBEsol single points in VASP, with and without spin, 5 runs (128 to 129 atoms): 1,486 to 2,898 s each on 16 vCPUs (AMD EPYC, Intel Xeon).", "a search for single sites' forms with the learned potential PET-MAD-S 1.6, which only proposes structures, 3 runs (127 atoms): 409 to 637 s each on 4 vCPUs (AMD EPYC, Intel Xeon).", "a search for single sites' forms with the learned potential PET-OMat-S 1.0, which only proposes structures, 6 runs (127 atoms): 45 to 421 s each on 4 vCPUs (AMD EPYC, Intel Xeon).", "a r²SCAN relaxation in VASP, 4 runs (127 atoms): 893 to 1,610 s each on 32 vCPUs (AMD EPYC, Intel Xeon).", "a search for the guest's forms at a vacancy with the learned potential PET-OMat-S 1.0, which only proposes structures, 6 runs (128 atoms): 212 to 478 s each on 8 vCPUs (AMD EPYC, Intel Xeon).", "a search for the guest's forms at a vacancy with the learned potential PET-MAD-S 1.6, which only proposes structures, 3 runs (128 atoms): 161 to 436 s each on 8 vCPUs (AMD EPYC)."]}